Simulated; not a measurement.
{"subject": "Segregation of Ta to the Σ13 (320)[001] symmetric tilt boundary of Cu (fcc)", "series": ["Guests at the Σ13 (320)[001] symmetric tilt boundary of Cu (fcc), in which the guest changes", "Ta at the grain boundaries of Cu (fcc), in which the boundary changes", "Ta at the Σ13 (320)[001] symmetric tilt boundary of fcc metals, in which the host changes"], "method": "Plane-wave PAW r²SCAN, at a cutoff of 450 eV, with no spin–orbit coupling, zero-point energy or entropy. The periodic cell has 150 sites and one guest for every 0.69 nm² of the boundary, 8.4 Å from its images. Its size is fixed, and its second boundary, whose atoms are held, is 12.6 Å away. The learned potential PET-MAD proposed forms at the boundary from 23 starts. r²SCAN relaxed 7 of those forms, mostly the likeliest to be lowest. The perfect crystal, in a cell of 108 sites, was searched likewise. The starts had the guest both on sites and in holes, and an atom that it replaces goes to the perfect crystal. A guest beside a vacancy wasn't tried, and a large one may lie lower there. Relaxations ran to 0.015 eV/Å, looser than the program's default, on 6 k-points with a Gaussian smearing of 0.25 eV. Each energy is a single point on 35 k-points, at a smearing of 0.15 eV, with a search for lower electronic states, extrapolated to no smearing. In those the program solves a few k-points and interpolates to the rest, which isn't its default, and the search's trials take a coarser mesh. The other cells' meshes are about as dense. The other methods are such single points on r²SCAN's lowest structures, scaled to their own volume of Cu: PBEsol (360 eV, lengths × 0.9964) and RPBE (360 eV, lengths × 1.0269). Neighbours are an element's atoms up to 1.25 times as far as its nearest. A segregation energy is a form's energy less that of the guest's lowest form in the perfect crystal, so a negative one means that the boundary binds it. Whether the guest would dissolve or precipitate isn't tested.", "known_errors": "In our tests on 14 cases in metals, twice the area moved the lowest segregation energy by 0.04 eV on average (6% of the mean size, and at most 0.20 eV), and the change in the work of separation by 0.05 eV on average (5% of the mean size, and at most 0.39 eV). Harder searches on other potentials found a form over 0.05 eV lower, in the bulk or at the boundary, in none of 40 random cases, and on the faces in 1 of 40.", "lab_check": "This sort missed its lab check, of segregation energies in metals. Differences between guests' enthalpies in one metal were off by 0.43 eV, or 139% of their measured size. The median of three of our higher-energy boundaries stood for a polycrystal. Ours is the lowest site's energy at 0 K, while a measurement is made hot, and averages over many sites.", "clean_boundary": {"method": "r²SCAN", "crystal": "fcc", "sigma": 13, "disorientation_deg": 22.62, "energy_J_m2": 0.842, "excess_volume_A": 0.23, "work_of_separation_J_m2": 3.01, "roomiest_hole_radius_A": 1.97, "roomiest_hole_radius_in_the_bulk_A": 1.79, "repeat_in_coincidence_cells": 1, "found_by": "A search of 3,648 trials on interatomic potentials, ranked by the learned PET-MAD, varied the grains' slide, the boundary's number of atoms and its repeat, at the crystal's composition. r²SCAN relaxed the lowest candidates, and this is the lowest of those that ended soundly, or the simplest that ties with it. Another form lies within 3% of its energy."}, "in_the_perfect_crystal": [{"form": "in place of Cu", "r²SCAN": {"site_without_the_guest": {"neighbours": "12 Cu at a mean 2.53 Å", "Voronoi_volume_A3": 11.4}, "guest_to_neighbours_A": {"Cu": [2.59, 2.59, 2.59, 2.59, 2.59, 2.59, 2.59, 2.59, 2.59, 2.59, 2.59, 2.59]}, "guest_Voronoi_volume_A3": 12.3, "largest_move_of_the_host_A": 0.06, "guest_Bader_charge_e": 1.18}}], "at_the_boundary": [{"form": "in place of Cu, on the plane (the roomiest site)", "such_places_per_nm2": 4.34, "r²SCAN": {"site_without_the_guest": {"neighbours": "13 Cu at a mean 2.68 Å", "Voronoi_volume_A3": 13.4}, "guest_to_neighbours_A": {"Cu": [2.68, 2.68, 2.69, 2.69, 2.69, 2.69, 2.71, 2.71, 2.71, 2.72, 2.73, 2.8, 2.8]}, "guest_Voronoi_volume_A3": 14.1, "largest_move_of_the_host_A": 0.08, "guest_Bader_charge_e": 1.23, "segregation_energy_eV": -0.8}}, {"form": "on a site of Cu, whose atom it has pushed into a hole, on the plane", "such_places_per_nm2": 4.34, "r²SCAN": {"site_without_the_guest": {"neighbours": "13 Cu at a mean 2.68 Å", "Voronoi_volume_A3": 13.4}, "guest_to_neighbours_A": {"Cu": [2.51, 2.6, 2.6, 2.66, 2.66, 2.66, 2.71, 2.72, 2.75, 2.75, 2.85, 2.85, 3.11, 3.11]}, "guest_Voronoi_volume_A3": 13.8, "largest_move_of_the_host_but_for_the_pushed_atom_A": 0.46, "guest_Bader_charge_e": 1.24, "segregation_energy_eV": -0.3}}, {"form": "in place of Cu, 1.7 Å from the plane", "such_places_per_nm2": 8.68, "r²SCAN": {"site_without_the_guest": {"neighbours": "11 Cu at a mean 2.56 Å", "Voronoi_volume_A3": 12.5}, "guest_off_that_site_A": 0.31, "guest_to_neighbours_A": {"Cu": [2.49, 2.49, 2.57, 2.65, 2.65, 2.66, 2.66, 2.68, 2.81, 2.81, 2.84, 3.03]}, "guest_Voronoi_volume_A3": 13.7, "largest_move_of_the_host_A": 0.26, "guest_Bader_charge_e": 1.22, "segregation_energy_eV": -0.3}}, {"form": "in place of Cu, 2.7 Å from the plane", "such_places_per_nm2": 8.68, "r²SCAN": {"site_without_the_guest": {"neighbours": "12 Cu at a mean 2.55 Å", "Voronoi_volume_A3": 11.8}, "guest_to_neighbours_A": {"Cu": [2.58, 2.59, 2.59, 2.59, 2.59, 2.59, 2.64, 2.64, 2.68, 2.68, 2.7, 2.73, 3.08]}, "guest_Voronoi_volume_A3": 12.8, "largest_move_of_the_host_A": 0.23, "guest_Bader_charge_e": 1.2, "segregation_energy_eV": -0.22}}, {"form": "in place of Cu, 1.3 Å from the plane", "such_places_per_nm2": 8.68, "r²SCAN": {"site_without_the_guest": {"neighbours": "12 Cu at a mean 2.56 Å", "Voronoi_volume_A3": 11.8}, "guest_to_neighbours_A": {"Cu": [2.55, 2.57, 2.57, 2.59, 2.59, 2.6, 2.62, 2.64, 2.64, 2.66, 2.69, 2.69]}, "guest_Voronoi_volume_A3": 12.7, "largest_move_of_the_host_A": 0.1, "guest_Bader_charge_e": 1.17, "segregation_energy_eV": -0.19}}, {"form": "in place of Cu, 2.5 Å from the plane", "such_places_per_nm2": 8.68, "r²SCAN": {"site_without_the_guest": {"neighbours": "12 Cu at a mean 2.52 Å", "Voronoi_volume_A3": 11.3}, "guest_to_neighbours_A": {"Cu": [2.53, 2.54, 2.54, 2.56, 2.57, 2.57, 2.57, 2.6, 2.6, 2.65, 2.65, 2.65]}, "guest_Voronoi_volume_A3": 12.2, "largest_move_of_the_host_A": 0.12, "guest_Bader_charge_e": 1.17, "segregation_energy_eV": 0.02}}, {"form": "in place of Cu, 1.1 Å from the plane (the tightest site)", "such_places_per_nm2": 8.68, "r²SCAN": {"site_without_the_guest": {"neighbours": "10 Cu at a mean 2.46 Å", "Voronoi_volume_A3": 11.3}, "guest_off_that_site_A": 0.38, "guest_to_neighbours_A": {"Cu": [2.41, 2.52, 2.53, 2.59, 2.6, 2.62, 2.62, 2.63, 2.63, 2.74, 2.88, 2.89]}, "guest_Voronoi_volume_A3": 12.9, "largest_move_of_the_host_A": 0.6, "guest_Bader_charge_e": 1.19, "segregation_energy_eV": 0.28}}], "lowest_form": {"segregation_energy_eV": {"r²SCAN": -0.8, "PBEsol": -0.81, "RPBE": -0.59}, "agreement": "The methods agree on the sign. In r²SCAN, PBEsol and RPBE the boundary binds the guest. They span 0.22 eV, or 27% of the largest."}, "cohesion": {"method": "The cell is parted at the weakest cut that was found for the clean boundary (others may be as weak) by 13 Å of vacuum, with a dipole correction, and relaxed. The change in the work of separation is the guest's energy on the faces less that in its lowest form at the boundary (Rice and Wang's measure), so a positive one strengthens it and a negative one embrittles it. This is ideal brittle parting, with no plasticity, and it matters only as far as the guest gathers there. r²SCAN relaxed 4 of the potential's forms on the faces.", "lab_check": "This sort passed its lab check, of the sign of a guest's effect on cohesion in metals. Most of those measurements are loose, and the size of the change is unchecked.", "with_the_guest_in_its_lowest_form_on_or_just_under_either_face": {"form": "in place of Cu, 2.3 Å beneath the outermost plane of a face", "r²SCAN": {"site_without_the_guest": {"neighbours": "12 Cu at a mean 2.52 Å", "Voronoi_volume_A3": 11.3}, "guest_to_neighbours_A": {"Cu": [2.47, 2.57, 2.59, 2.6, 2.6, 2.6, 2.6, 2.6, 2.6, 2.61, 2.61, 2.65]}, "guest_Voronoi_volume_A3": 12.3, "largest_move_of_the_host_A": 0.18, "guest_Bader_charge_e": 1.19, "change_in_work_function_eV": -0.09, "segregation_energy_eV": -0.38}, "change_in_work_of_separation_eV_per_guest": {"r²SCAN": 0.42, "PBEsol": 0.44, "RPBE": 0.26}, "at_this_coverage": {"r²SCAN": {"J_m2": 0.1, "percent_of_the_clean_work": 3.2}}, "agreement": "The methods agree on the sign. In r²SCAN, PBEsol and RPBE it raises the work of separation of the boundary. They span 0.18 eV, or 41% of the largest."}, "with_the_guest_left_where_that_cut_finds_it": {"form": "in place of Cu, 0.3 Å beneath the outermost plane of a face", "r²SCAN": {"site_without_the_guest": {"neighbours": "7 Cu at a mean 2.48 Å"}, "guest_to_neighbours_A": {"Cu": [2.54, 2.54, 2.55, 2.55, 2.55, 2.56, 2.6]}, "largest_move_of_the_host_A": 0.09, "guest_Bader_charge_e": 0.97, "change_in_work_function_eV": -0.2, "segregation_energy_eV": 0.77}, "change_in_work_of_separation_eV_per_guest": {"r²SCAN": 1.57, "PBEsol": 1.58, "RPBE": 1.59}, "at_this_coverage": {"r²SCAN": {"J_m2": 0.36, "percent_of_the_clean_work": 12.1}}, "agreement": "The methods agree on the sign. In r²SCAN, PBEsol and RPBE it raises the work of this parting, which isn't the easiest. They span 0.02 eV, or 1% of the largest."}}, "structure": {"about": "The lowest form at the boundary, relaxed in r²SCAN, in Å, from the guest outwards. The boundary is normal to z.", "cell": [[5.363, 6.446, 0.0], [-5.363, 6.446, 0.0], [0.0, 0.0, 25.242]], "atoms": "Ta 0.00 0.00 0.00; Cu 1.80 1.51 1.29; Cu 1.80 1.52 -1.29; Cu -1.81 1.51 -1.29; Cu -1.81 1.51 1.29; Cu 0.00 -2.44 1.15; Cu 0.00 -2.44 -1.15; Cu 1.80 -0.93 1.81; Cu 1.80 -0.93 -1.81; Cu -1.80 -0.93 -1.81; Cu -1.80 -0.93 1.81; Cu 0.00 2.73 0.00; Cu 0.00 0.51 -2.75; Cu 0.00 0.51 2.75; Cu 3.54 -0.01 0.00; Cu -3.54 -0.01 0.00; Cu 0.00 3.01 -2.46; Cu 0.00 3.01 2.46; Cu 0.00 -1.92 3.46; Cu 0.00 -1.92 -3.46; Cu 1.77 -3.77 0.00; Cu -1.78 -3.77 0.00; Cu 3.58 0.51 2.74; Cu 3.58 0.51 -2.74; Cu -3.59 0.51 -2.74; Cu -3.59 0.51 2.74; Cu 1.80 4.03 -1.14; Cu 1.80 4.03 1.14; Cu -1.81 4.03 -1.14; Cu -1.81 4.03 1.14; Cu 1.78 -3.44 2.47; Cu 1.78 -3.45 -2.47; Cu -1.79 -3.44 2.47; Cu -1.79 -3.44 -2.47; Cu 1.78 2.00 3.83; Cu 1.78 2.00 -3.84; Cu -1.79 2.00 -3.83; Cu -1.79 2.00 3.84; Cu 1.79 -0.45 4.32; Cu 1.79 -0.45 -4.32; Cu -1.80 -0.45 4.32; Cu -1.80 -0.45 -4.32; Cu 0.00 -4.96 1.28; Cu 0.00 -4.96 -1.28; Cu 3.58 -1.93 3.45; Cu 3.58 -1.93 -3.46; Cu -3.59 -1.93 3.46; Cu -3.59 -1.93 -3.45; Cu 0.00 1.02 5.29; Cu 0.00 1.02 -5.29; Cu 0.00 5.51 -1.73; Cu 0.00 5.51 1.73; Cu 0.00 -4.45 3.82; Cu 0.00 -4.45 -3.83; Cu 1.78 -2.93 -4.90; Cu 1.78 -2.93 4.90; Cu -1.79 -2.93 4.90; Cu -1.79 -2.93 -4.90; Cu 0.00 3.51 -4.91; Cu 0.00 3.51 4.91; Cu 0.00 -1.44 5.87; Cu 0.00 -1.44 -5.87; Cu 3.58 1.02 5.28; Cu 3.58 1.02 -5.28; Cu -3.58 1.02 -5.28; Cu -3.59 1.02 5.28; Cu 1.79 0.04 6.78; Cu 1.79 0.03 -6.78; Cu -1.79 0.04 6.78; Cu -1.79 0.03 -6.78; Cu 3.57 -1.44 5.87; Cu 3.57 -1.44 -5.87; Cu -3.58 -1.44 5.87; Cu -3.58 -1.44 -5.87; Cu 1.79 2.52 6.32; Cu 1.79 2.52 -6.33; Cu -1.80 2.52 -6.32; Cu -1.80 2.52 6.33; Cu 0.00 5.99 -4.29; Cu 0.00 5.99 4.29; Cu 0.00 -3.92 6.32; Cu 0.00 -3.92 -6.32; Cu 0.00 1.53 7.75; Cu 0.00 1.53 -7.75; Cu 1.79 -2.42 -7.37; Cu 1.79 -2.42 7.37; Cu -1.79 -2.42 7.37; Cu -1.79 -2.42 -7.37; Cu 0.00 4.02 7.37; Cu 0.00 4.02 -7.37; Cu 0.00 -0.95 8.34; Cu 0.00 -0.95 -8.34; Cu 3.58 1.53 7.75; Cu 3.58 1.53 -7.75; Cu -3.58 1.53 7.75; Cu -3.58 1.53 -7.75; Cu 3.57 -0.95 8.34; Cu 3.57 -0.95 -8.34; Cu -3.58 -0.95 8.34; Cu -3.58 -0.95 -8.35; Cu 0.00 -6.41 6.77; Cu 0.00 -6.41 -6.77; Cu 1.78 0.52 9.19; Cu -1.79 0.52 9.19; Cu 1.79 0.52 -9.19; Cu -1.79 0.52 -9.19; Cu 0.00 -3.40 8.81; Cu 0.00 -3.40 -8.81; Cu 1.78 3.05 8.81; Cu -1.79 3.05 8.81; Cu 1.78 3.05 -8.81; Cu -1.79 3.05 -8.81; Cu 1.78 -1.90 9.91; Cu 1.78 -1.90 -9.91; Cu -1.79 -1.90 9.91; Cu -1.79 -1.90 -9.91; Cu 0.00 2.04 10.18; Cu 0.00 2.04 -10.18; Cu 0.00 -0.48 10.88; Cu 0.00 -0.48 -10.89; Cu 0.00 4.54 9.91; Cu 0.00 4.54 -9.91; Cu 0.00 -5.93 9.19; Cu 0.00 -5.93 -9.19; Cu 3.57 2.05 10.17; Cu 3.57 2.05 -10.17; Cu -3.58 2.05 10.17; Cu -3.58 2.04 -10.17; Cu 3.57 -0.48 10.88; Cu 3.57 -0.48 -10.89; Cu -3.58 -0.48 10.88; Cu -3.58 -0.48 -10.89; Cu 1.78 1.02 11.49; Cu -1.79 1.02 11.49; Cu 1.78 1.02 -11.49; Cu -1.79 1.02 -11.49; Cu 0.00 -2.90 11.35; Cu 0.00 -2.90 -11.35; Cu 1.78 3.55 11.35; Cu -1.79 3.55 11.35; Cu 1.78 3.55 -11.35; Cu -1.79 3.55 -11.35; Cu 0.00 -5.43 11.49; Cu 0.00 -5.43 -11.49; Cu 1.78 -1.41 12.62; Cu -1.79 -1.41 12.62; Cu 0.00 2.37 12.62; Cu 1.78 -4.08 12.62; Cu -1.79 -4.08 12.62; Cu 0.00 5.04 12.62"}, "run_times": ["relaxations with the learned potential PET-MAD, which propose the guest's sites, 3 runs (108 to 150 atoms): 130 to 463 s each on 16 vCPUs (AMD EPYC).", "r²SCAN relaxation, 4 runs (108 to 109 atoms): 95 to 391 s each on 8 vCPUs (AMD EPYC).", "r²SCAN single point, with a search for lower electronic states, in the DFT code, 4 runs (108 to 150 atoms): 354 to 1,244 s each on 16 vCPUs (AMD EPYC, Intel Xeon).", "PBEsol stresses of the perfect crystal, for its lattice, in the DFT code (1 atoms): 4 s on 16 vCPUs (AMD EPYC).", "PBEsol single point, with a search for lower electronic states, in the DFT code, 2 runs (108 atoms): 319 to 618 s each on 8 vCPUs (AMD EPYC).", "RPBE stresses of the perfect crystal, for its lattice, in the DFT code (1 atoms): 5 s on 16 vCPUs (AMD EPYC).", "RPBE single point, with a search for lower electronic states, in the DFT code, 2 runs (108 atoms): 466 to 627 s each on 8 vCPUs (AMD EPYC).", "r²SCAN relaxation, 14 runs (150 to 151 atoms): 151 to 1,962 s each on 16 vCPUs (AMD EPYC, AMD EPYC 9755, Intel Xeon).", "r²SCAN single point, with a search for lower electronic states, in the DFT code, 7 runs (150 to 151 atoms): 354 to 1,951 s each on 32 vCPUs (AMD EPYC, Intel Xeon).", "PBEsol single point, with a search for lower electronic states, in the DFT code (150 atoms): 714 s on 16 vCPUs (Intel Xeon).", "PBEsol single point, with a search for lower electronic states, in the DFT code, 2 runs (150 atoms): 21 to 34 s each on one H200.", "RPBE single point, with a search for lower electronic states, in the DFT code (150 atoms): 512 s on 16 vCPUs (AMD EPYC).", "RPBE single point, with a search for lower electronic states, in the DFT code, 2 runs (150 atoms): 21 to 28 s each on one H200.", "r²SCAN relaxation (150 atoms): 16 s on one H200.", "r²SCAN relaxation, in which at least one calculation stopped for want of memory, 2 runs: 718 to 880 s each on 16 vCPUs (Intel Xeon, Intel Xeon 6975P-C).", "r²SCAN relaxation, 2 runs (150 atoms): 272 to 370 s each on 32 vCPUs (AMD EPYC, Intel Xeon).", "r²SCAN single point, with a search for lower electronic states, in the DFT code, 3 runs (150 atoms): 44 to 53 s each on one H100.", "PBEsol single point, with a search for lower electronic states, in the DFT code, 2 runs (150 atoms): 34 to 37 s each on one H100.", "RPBE single point, with a search for lower electronic states, in the DFT code, 2 runs (150 atoms): 34 to 42 s each on one H100."]}